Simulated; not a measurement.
{"formula": "Ra2ThS4", "space_group": "Pbam", "property": "effective masses", "method": {"name": "r²SCAN+rVV10 without spin–orbit coupling or phonons, as the bare bands' conductivity masses, averaged over each edge's carriers at 300 K", "program": "The DFT code and BoltzTraP2 26.3.1", "known_error": "We have no test on the bands of thorium, whose masses depend strongly on the functional."}, "notes": ["A carrier's mass is the harmonic mean over directions.", "The distance to the next band is the least at one k-point, among the states within 0.1 eV of the edge.", "In reality an actinide's 5f bands are much changed by spin–orbit coupling and by correlation, which are left out, so the figures for any edge that is made of them are only a rough guide.", "Coordinates of k are in the reciprocal axes of the conventional cell.", "The remaining notes are on the crystal's structure and ground state.", "Nearly all the compounds of Ra from which the hull is built are copies of like elements' compounds, so a missing competing phase is likelier than usual.", "The gap in r²SCAN+rVV10 is typically 20 to 30% too narrow, by our tests."], "caution": "Some of these results are doubtful; see the notes after them.", "values": {"electron_mass_mₑ": 0.74, "electron_masses_by_direction_mₑ": {"along c": 0.5, "along a": 0.89, "along b": 1.1}, "electron_density_of_states_mass_mₑ": 0.75, "effective_density_of_conduction_states_at_300_K_per_cm3": 1.6e+19, "conduction_bottom_at": "Γ", "distance_to_the_next_conduction_band_eV": 0.26, "hole_mass_mₑ": 2.5, "hole_masses_by_direction_mₑ": {"along b": 1.9, "along c": 2.7, "along a": 3.6}, "hole_density_of_states_mass_mₑ": 4.2, "effective_density_of_valence_states_at_300_K_per_cm3": 2.1e+20, "valence_top_at": "Γ", "distance_to_the_next_valence_band_eV": 0.0}, "structure": {"cell": {"a": 7.933, "b": 12.807, "c": 4.419}, "sites": [["Ra", "4g", 0.0762, 0.3199, 0], ["Th", "2b", 0, 0, 0.5], ["S", "4g", 0.2146, 0.0504, 0], ["S", "4h", 0.135, 0.8038, 0.5]], "relaxed_in": "r²SCAN+rVV10", "starting_structure": "a guess, made by putting other elements into another crystal's structure, with its cell estimated from like compounds, by learned potentials and a fit to DFT's volumes"}, "ground_state": {"method": "r²SCAN+rVV10", "program": "dft", "energy_above_hull_meV_per_atom": 13, "magnetic_order": "none"}, "notes_on_the_results": {"notes": ["With spin–orbit coupling the valence top is at the zone-boundary point k = (0, 0, 0.5), so the holes' masses may differ from these."]}, "run_times": {"this_property": ["r²SCAN+rVV10 single point with band energies, 6 runs (14 atoms, 30 k-points): from 25 s (bands at 32 k-points) to 6.3 min (bands at 320 k-points) on 16 vCPUs, summing to 12 min.", "BoltzTraP2, band interpolation and Boltzmann transport (14 atoms, 9 bands, 570 irreducible k-points): 13 s on 4 vCPUs (AMD EPYC).", "Together these used 3.1 vCPU-hours."]}}